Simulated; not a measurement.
{"formula": "CsCeAuTe3", "space_group": "Cmcm", "property": "Bader charges", "method": {"name": "r²SCAN+rVV10, with Bader's analysis of the density", "program": "our DFT code", "known_error": "In our tests on over 100 crystals, our DFT code's and VASP's mean charges of an element differed by 0.01 e in the median, and by about 0.3 e at most, in perchlorates, where our DFT code's match a calculation with all the electrons."}, "notes": ["Sites are numbered by element in the order of the structure's list, and are given only where an element's atoms differ by 0.05 e or more.", "A Bader charge is not an oxidation state: in a salt it's usually smaller, and in an alloy it also counts how the atoms share the space.", "Our own script averages the atoms' charges, and gives any maximum of the density on a bond between two like atoms of a non-metal or metalloid to those atoms.", "The values leave out spin–orbit coupling.", "The remaining notes are on the crystal's structure and ground state.", "r²SCAN leaves the 4f electron of trivalent Ce at the Fermi level, which can make an insulator a metal. A partly filled 4f shell has several states in r²SCAN, and a calculation can end in one that is up to 0.1 eV per atom above the lowest.", "Without spin–orbit coupling, a narrow gap in r²SCAN+rVV10 of a compound of Sb, Te, Hg or Tl can be too wide as well as too narrow.", "With spin–orbit coupling a gap in r²SCAN+rVV10 is usually too narrow, so it needn't be nearer the real one than the gap without."], "caution": "The crystal's structure or ground state is in some doubt; see the notes after the results.", "structure": {"cell": {"a": 4.434, "b": 16.699, "c": 11.461}, "sites": [["Cs", "4c", 0, 0.251, 0.25], ["Ce", "4a", 0, 0, 0], ["Au", "4c", 0, 0.5379, 0.25], ["Te", "4c", 0, 0.9354, 0.25], ["Te", "8f", 0, 0.3743, 0.5483]], "relaxed_in": "r²SCAN+rVV10", "starting_structure": "a guess, made by putting other elements into another crystal's structure, and relaxing or resizing it with learned potentials"}, "values": {"mean_charges_e": {"Cs": 0.77, "Ce": 1.68, "Au": -0.39, "Te": -0.69}, "charges_of_unlike_sites_e": {"Te1": -0.58, "Te2": -0.75}, "mean_basin_volumes_Å3": {"Cs": 37.9, "Ce": 20.8, "Au": 26.6, "Te": 42.3}}, "ground_state": {"method": "r²SCAN+rVV10", "program": "our DFT code", "energy_above_hull_meV_per_atom": 1, "magnetic_order": "none"}, "notes_on_the_results": {"notes": ["The remaining notes are on the crystal's structure and ground state.", "Its Ce comes out tetravalent, with no moment, which is doubtful in a compound without N, O, F or Cl: in our tests Ce was trivalent in all 30 such compounds that had a gap and a measured structure, though most of their formulas ask for that. So the real crystal, if it exists, may have moments on Ce, and then a narrower gap or none, whatever the method's usual error."]}, "run_times": {"this_property": ["Our DFT code, r²SCAN+rVV10 single point with Bader charges (12 atoms, 120 k-points): 2.1 min on 4 vCPUs (AMD EPYC)."]}}